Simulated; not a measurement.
{"material": "Pm-3m NiAl(110) on Cc Cu₂GeSe₃(010)", "family": "metals on semiconductors and insulators", "design": {"substrate": "Cu2GeSe3", "film": "NiAl", "fit": 1}, "method": "One abrupt interface between two stoichiometric slabs in vacuum, at 0 K, with the film strained to the substrate. Indices are on the axes of each space group's standard setting. Each crystal was relaxed beforehand in r²SCAN+rVV10 in VASP. The learned potential PET-MAD ranked its faces and endings, and with D3 chose the arrangement, and but for magnetic metals and some other magnets set the film's thinning and inner displacements and each slab's far face, which DFT holds as they are. r²SCAN+rVV10 in our DFT code (PAW, 480 eV, dipole correction) relaxed up to 6 Å on each side of the interface, and the same atoms of each slab alone, for up to three pairs of endings. The values are those of the pair with the highest work of separation less the cost of its two cuts, which is the potential's less what the bare slabs gain in DFT. Band edges are those of the unstrained bulk crystals in HSE06, plus any spin–orbit shift from r²SCAN in VASP, lined up by the atoms' potentials in each slab's middle, and followed to the interface along any field there.", "check_against_measurements": {"summary": "The barriers were compared with published measurements on 249 pairs, whatever face was measured and with a pair's two barriers related by its measured gap, and were 0.45 eV off for electrons and 0.53 for holes (root mean square), with the largest misses on wide gaps. Their differences between two substrates under one metal beat predicting none, though for electrons only narrowly without the gaps of over 5 eV, but those between two metals on one substrate didn't: they were 0.44 eV off against 0.38, though 70% of those measured at 0.2 eV or more had the right sign. The works were compared with those of 62 pairs, mostly from liquid drops on ceramics or glass and then raised by 28% (the median by which the solid metals' calculated surface energies exceed their liquids' measured surface tensions), and were 0.76 J/m² too high on average, most of all on nitrides, SiC and diamond, and their differences were worse than predicting none (1.04 against 0.54 J/m²). The dipole is unchecked. Where two metals' barriers were calculated to differ by 0.65 eV or more, the measured difference was typically a third of that, so a ranking of metals is the calculation's, and may not hold in real contacts. The 25 electron barriers that were calculated at 0.6 eV or less, with 1.5 eV or more for holes, were 0.5 eV too low on average. About a fifth of the library was added after this comparison: most of its magnets, ordered alloys and semimetals, every crystal of over 24 atoms, and those with Pr, Nd or a noble gas. Eleven electron barriers with those metals, seven of them Cr's, were then 0.77 eV off, or 0.43 without Cr on BN, which was 2.2 eV too low. Three more were stopped unfinished.", "properties": {"electron barrier": {"bar": "missed, with an error in a change of substrate of 0.63 eV, against a bar of 0.40 and 1.31 for predicting no change", "least_change_taken_as_resolved": "0.65 eV"}, "hole barrier": {"bar": "missed, with an error in a change of substrate of 0.80 eV, against a bar of 0.40 and 1.71 for predicting no change", "least_change_taken_as_resolved": "0.8 eV"}}, "failed": {"a barrier's change between two metals on one substrate": "an error of 0.44 eV, against a bar of 0.40 and 0.38 for predicting no change", "work of separation": "an error in a change of 1.04 J/m², against a bar of 0.45 and 0.54 for predicting no change"}}, "known_limit": "Against measurements of liquid metals on crystals with a gap, this method's works of separation did worse than predicting no change. They are those of ideal, clean faces, and can be many times the measured ones, above all on diamond, SiC and nitrides. Our DFT code often warns that a k-mesh, which is shifted off Γ, lacks the crystal's symmetry. For 107 bulk crystals with that warning, the HSE06 gaps were within 0.1 eV of VASP's. Its effect on the slabs is untested.", "warnings": ["Nothing tests how far the two crystals would react in time, or whether this interface could be grown. Other faces, endings or oxygen contents can give very different values."], "caution": "Some of these results are doubtful; see the notes after them.", "substrate": {"formula": "Cu2GeSe3", "space_group": "Cc", "lattice_lengths_A": [6.754, 11.783, 6.797], "face": "(010)", "cells_in_the_ending": 1, "outer_planes_before_relaxing": "CuGeSe₂, Cu₂Se₂ at 1.9 Å", "on_the_relaxed_bare_face": "each element's outermost atom lies at a depth of 0.0 Å for Se, 0.8 Å for Ge and 0.9 Å for Cu", "hse06_gap_eV": 0.48, "r2scan_rvv10_gap_without_spin_orbit_coupling_eV": 0.08, "spin_orbit_coupling_included": true, "bare_ionisation_energy_eV": 5.32, "bare_electron_affinity_eV": 4.84}, "film": {"formula": "NiAl", "space_group": "Pm-3m", "lattice_lengths_A": [2.857, 2.857, 2.857], "face": "(110)", "cells_in_the_ending": 1, "outer_planes_before_relaxing": "NiAl, NiAl at 2.0 Å", "on_the_relaxed_bare_face": "each element's outermost atom lies at a depth of 0.0 Å for Al and 0.3 Å for Ni", "note": "The lattice lengths are the unstrained crystal's, and the bare levels the strained film's.", "bare_work_function_eV": 4.86}, "fit": "4 cells of NiAl(110) on 1 of Cu₂GeSe₃(010), with [1-1-2] along [100], in 43.4 Å² and 96 atoms; the film is strained by −2.6% and −3.5% in the plane and +1.9% along its normal", "values": {"electron_barrier_eV": -0.02, "hole_barrier_eV": 0.5, "work_of_separation_J_per_m2": 1.38, "shortest_distance_across_A": 2.31, "interface_dipole_eV": 0.04}, "standard_errors": {"electron_barrier_eV": 0.2, "hole_barrier_eV": 0.2, "interface_dipole_eV": 0.2}, "definitions": {"electron_barrier_eV": "The substrate's conduction edge less the Fermi level.", "hole_barrier_eV": "The Fermi level less the substrate's valence edge.", "work_of_separation_J_per_m2": "The energy to part the interface into two relaxed slabs, with the film still strained.", "shortest_distance_across_A": "The shortest distance between an atom of the substrate and one of the film.", "interface_dipole_eV": "How far joining raises the film's levels against the substrate's, from where a common vacuum level puts them.", "standard_errors": "Rough allowances for tied endings, a field in a slab, charge in r²SCAN's bands or a semimetal's gap on the k-mesh. They aren't statistical, and leave out the method's own error."}, "search": ["the learned potential PET-MAD, with D3's dispersion, relaxed 32 placings, and has a work of separation of 1.39 J/m² for this one", "Cu₂GeSe₃ ends, before relaxing and in one cell of its face, in CuGeSe₂, Cu₂Se₂ at 1.9 Å", "NiAl ends, before relaxing and in one cell of its face, in NiAl, NiAl at 2.0 Å"], "other_endings": [], "bonding": "shortest distance across 2.31 Å (Ni–Ge, the film's atom first); contacts within 1.17 times their covalent radii and 0.7 Å of both atoms' shortest: Ni–Ge 4.6 per nm² at 2.31–2.77 Å, Ni–Cu 4.6 per nm² at 2.54 Å, Al–Cu 4.6 per nm² at 2.58–2.74 Å, Al–Se 9.2 per nm² at 2.58–2.75 Å, Al–Ge 2.3 per nm² at 2.79 Å", "structure": {"cell_A": [[6.754, 0.0, 0.0], [2.229, 6.421, 0.0], [0.0, 0.0, 48.0]], "symbols": "Se Se Cu Ge Cu Se Se Cu Ge Cu Se Se Se Se Cu Ge Cu Se Se Cu Ge Cu Se Se Se Se Cu Ge Cu Se Se Cu Ge Cu Se Se Se Se Cu Ge Cu Se Se Cu Ge Cu Se Se Ni Al Ni Al Ni Al Ni Al Ni Al Ni Al Ni Al Ni Al Ni Al Ni Al Ni Al Ni Al Ni Al Ni Al Ni Al Ni Al Ni Al Ni Al Ni Al Ni Al Ni Al Ni Al Ni Al Ni Al", "substrate_atoms": 48, "positions_from_the_learned_potential_A": [[2.07, 3.98, 6.94], [4.34, 0.84, 6.84], [8.47, 6.19, 7.73], [4.05, 3.0, 7.61], [3.4, 0.12, 8.94], [5.52, 4.11, 9.05], [1.08, 0.87, 9.08], [7.79, 3.29, 9.01], [6.65, 0.15, 10.98], [4.47, 3.2, 11.01], [2.19, 4.08, 11.01], [4.37, 0.82, 11.02], [5.47, 4.04, 13.01], [1.09, 0.86, 13.01], [3.36, 0.0, 13.02], [7.74, 3.35, 13.04], [6.67, 0.03, 14.93], [2.17, 4.08, 14.95], [4.43, 0.86, 14.97], [4.4, 3.24, 14.99], [3.25, 0.14, 16.88], [7.86, 3.21, 16.9], [5.59, 4.07, 16.91], [0.98, 0.83, 16.91], [2.1, 4.04, 18.9], [4.47, 0.86, 18.9], [6.74, 0.0, 18.91], [4.36, 3.35, 18.93], [3.29, 0.03, 20.82], [5.55, 4.08, 20.84], [1.05, 0.86, 20.86], [7.78, 3.24, 20.88], [6.62, 0.14, 22.77], [4.48, 3.21, 22.79], [2.21, 4.07, 22.8], [4.36, 0.83, 22.8], [5.49, 4.05, 24.76], [1.12, 0.85, 24.79], [5.6, 6.41, 24.79], [7.75, 3.35, 24.85], [6.63, 0.0, 26.62], [2.13, 4.06, 26.84], [4.46, 0.91, 26.66], [4.34, 3.25, 26.66], [3.77, 0.1, 28.77], [7.82, 3.22, 28.84], [5.43, 4.12, 28.6], [1.03, 0.81, 28.59], [1.33, 0.34, 40.98], [5.83, 1.15, 41.16], [6.95, 1.95, 38.97], [2.44, 5.96, 39.02], [1.33, 0.34, 36.97], [5.83, 1.14, 36.96], [6.95, 1.95, 34.91], [2.44, 5.97, 34.91], [1.32, 0.31, 32.78], [5.84, 1.14, 32.85], [6.97, 1.91, 30.86], [2.41, 5.92, 30.62], [8.07, 5.16, 40.98], [5.81, 5.96, 41.16], [4.71, 0.34, 38.97], [6.94, 4.35, 39.02], [8.07, 5.16, 36.97], [5.81, 5.96, 36.96], [4.71, 0.34, 34.9], [6.95, 4.36, 34.91], [8.07, 5.17, 32.88], [5.81, 5.95, 32.88], [4.68, 0.37, 30.85], [6.99, 4.36, 30.83], [5.82, 3.55, 40.98], [3.57, 4.36, 41.16], [4.69, 5.16, 38.97], [4.7, 2.75, 39.02], [5.82, 3.55, 36.97], [3.57, 4.35, 36.96], [4.69, 5.16, 34.92], [4.7, 2.75, 34.92], [5.84, 3.54, 32.84], [3.58, 4.35, 32.9], [4.7, 5.1, 30.92], [4.69, 2.74, 30.76], [3.58, 1.95, 40.98], [1.32, 2.75, 41.16], [2.44, 3.55, 38.97], [2.45, 1.14, 39.02], [3.58, 1.95, 36.97], [1.32, 2.75, 36.96], [2.45, 3.55, 34.93], [2.44, 1.14, 34.91], [3.58, 1.94, 32.89], [1.32, 2.74, 32.89], [2.46, 3.57, 30.97], [2.46, 1.2, 30.83]], "relaxed_positions_A": [[2.07, 3.98, 6.94], [4.34, 0.84, 6.84], [8.47, 6.19, 7.73], [4.05, 3.0, 7.61], [3.4, 0.12, 8.94], [5.52, 4.11, 9.05], [1.08, 0.87, 9.08], [7.79, 3.29, 9.01], [6.65, 0.15, 10.98], [4.47, 3.2, 11.01], [2.19, 4.08, 11.01], [4.37, 0.82, 11.02], [5.47, 4.04, 13.01], [1.09, 0.86, 13.01], [3.36, 0.0, 13.02], [7.74, 3.35, 13.04], [6.67, 0.03, 14.93], [2.17, 4.08, 14.95], [4.43, 0.86, 14.97], [4.4, 3.24, 14.99], [3.25, 0.14, 16.88], [7.86, 3.21, 16.9], [5.59, 4.07, 16.91], [0.98, 0.83, 16.91], [2.1, 4.04, 18.9], [4.47, 0.86, 18.9], [6.74, 0.0, 18.91], [4.36, 3.35, 18.93], [3.29, 0.03, 20.82], [5.55, 4.08, 20.84], [1.05, 0.86, 20.86], [7.78, 3.24, 20.88], [6.62, 0.14, 22.77], [4.48, 3.21, 22.79], [2.21, 4.07, 22.8], [4.36, 0.83, 22.8], [5.52, 4.01, 24.75], [1.14, 0.79, 24.76], [5.63, 6.38, 24.8], [7.78, 3.29, 24.86], [6.68, -0.17, 26.57], [2.19, 3.89, 26.85], [4.53, 0.75, 26.71], [4.4, 3.1, 26.6], [3.69, -0.05, 28.82], [7.95, 2.98, 28.96], [5.63, 3.88, 28.51], [1.21, 0.56, 28.47], [1.31, 0.44, 41.08], [5.81, 1.25, 41.26], [6.93, 2.05, 39.08], [2.41, 6.06, 39.12], [1.31, 0.44, 37.07], [5.81, 1.25, 37.06], [6.92, 2.06, 35.01], [2.41, 6.07, 34.99], [1.28, 0.46, 32.87], [5.78, 1.26, 32.95], [6.88, 2.07, 31.08], [2.38, 6.08, 30.65], [8.04, 5.26, 41.08], [5.79, 6.06, 41.26], [4.68, 0.44, 39.08], [6.92, 4.46, 39.12], [8.04, 5.26, 37.07], [5.79, 6.06, 37.06], [4.68, 0.45, 34.99], [6.92, 4.46, 35.0], [8.03, 5.3, 32.91], [5.78, 6.09, 32.97], [4.6, 0.46, 30.89], [6.96, 4.46, 30.83], [5.8, 3.65, 41.08], [3.54, 4.46, 41.26], [4.67, 5.26, 39.08], [4.67, 2.85, 39.12], [5.8, 3.65, 37.07], [3.54, 4.46, 37.06], [4.66, 5.26, 34.99], [4.67, 2.86, 34.99], [5.79, 3.68, 32.89], [3.53, 4.48, 32.99], [4.66, 5.3, 31.05], [4.64, 2.89, 30.7], [3.55, 2.05, 41.08], [1.3, 2.85, 41.26], [2.42, 3.65, 39.08], [2.43, 1.25, 39.12], [3.55, 2.05, 37.07], [1.3, 2.85, 37.06], [2.42, 3.65, 35.04], [2.42, 1.25, 34.99], [3.55, 2.07, 32.9], [1.29, 2.87, 33.0], [2.42, 3.72, 31.05], [2.38, 1.37, 30.83]], "largest_force_eV_per_A": 0.022}, "notes_on_the_results": {"warnings": ["The Fermi level has reached r²SCAN's own conduction band, whose carriers hold it back, so the barriers are less sure. The edges are read just behind the relaxed atoms.", "A negative barrier's size isn't reliable, since the edges were corrected after the charge had settled, and the k-mesh misses the band's extremum. It means that there is little or no barrier, and that the other is about the gap."]}, "run_times": ["structure search with the learned potential PET-MAD and D3 (96 atoms): 217 s on 16 vCPUs (AMD EPYC).", "r²SCAN+rVV10 potentials and edges of a bulk crystal in our DFT code (12 atoms): 21 s on 16 vCPUs (AMD EPYC).", "HSE06 band edges of a bulk crystal in our DFT code (12 atoms): 28 s on 16 vCPUs (AMD EPYC).", "r²SCAN+rVV10 relaxation of a slab in our DFT code, 3 runs (48 to 96 atoms): 77 to 1,518 s each on 16 vCPUs (AMD EPYC, Intel Xeon).", "r²SCAN+rVV10 single point of a slab in our DFT code, 3 runs (48 to 96 atoms): 39 to 767 s each on 16 vCPUs (AMD EPYC, Intel Xeon)."]}